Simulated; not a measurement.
{"material": "F-43m NbFeSb(110) on I4₁/amd TiO₂(101)", "family": "junctions of semiconductors and insulators", "design": {"substrate": "TiO2 I4_1/amd", "film": "NbFeSb", "fit": 1}, "method": "One abrupt interface between two stoichiometric slabs in vacuum, at 0 K, with the film strained to the substrate. Indices are on the axes of each space group's standard setting. Each crystal was relaxed beforehand in r²SCAN+rVV10 in VASP. The learned potential PET-MAD ranked its faces and endings, and with D3 chose the arrangement, and but for magnetic metals and some other magnets set the film's thinning and inner displacements and each slab's far face, which DFT holds as they are. r²SCAN+rVV10 in our DFT code (PAW, 480 eV, dipole correction) relaxed up to 6 Å on each side of the interface, and the same atoms of each slab alone, for up to three pairs of endings. The values are those of the pair with the highest work of separation less the cost of its two cuts, which is the potential's less what the bare slabs gain in DFT. Band edges are those of the unstrained bulk crystals in HSE06, plus any spin–orbit shift from r²SCAN in VASP, lined up by the atoms' potentials in each slab's middle, and followed to the interface along any field there.", "check_against_measurements": {"summary": "The valence offsets were compared with published measurements on 103 pairs, whatever face was measured, and the conduction offsets on 40, many of them derived from measured gaps. They were 0.91 and 0.93 eV off (root mean square). Half of the valence offsets were within 0.38 eV, but 19 missed by over 1 eV, and the worst by 3.9 eV. Sorted afterwards, those with a face that is said to be made neutral by a partly filled plane, or with a warning of a field, did no better than predicting no change, and those with a gap of over 6 eV were about 1.2 eV off. The work and the dipole are unchecked. About a fifth of the library was added after this comparison: most of its magnets, ordered alloys and semimetals, every crystal of over 24 atoms, and those with Pr, Nd or a noble gas.", "properties": {"valence offset": {"bar": "missed, with a mean error in a change of 0.92 eV, against a bar of 0.35 and 1.76 for predicting no change", "least_change_taken_as_resolved": "0.95 eV"}, "conduction offset": {"bar": "missed, with a mean error in a change of 0.70 eV, against a bar of 0.35 and 1.42 for predicting no change", "least_change_taken_as_resolved": "0.95 eV"}}}, "known_limit": "Our DFT code often warns that a k-mesh, which is shifted off Γ, lacks the crystal's symmetry. For 107 bulk crystals with that warning, the HSE06 gaps were within 0.1 eV of VASP's. Its effect on the slabs is untested.", "warnings": ["Nothing tests how far the two crystals would react in time, or whether this interface could be grown. Other faces, endings or oxygen contents can give very different values."], "caution": "Some of these results are doubtful; see the notes after them.", "substrate": {"formula": "TiO2", "space_group": "I4_1/amd", "lattice_lengths_A": [3.785, 3.785, 9.516], "face": "(101)", "cells_in_the_ending": 1, "outer_planes_before_relaxing": "O, TiO at 0.8 Å, TiO at 1.5 Å, O at 2.3 Å", "on_the_relaxed_bare_face": "each element's outermost atom lies at a depth of 0.0 Å for O and 0.8 Å for Ti", "hse06_gap_eV": 3.59, "r2scan_rvv10_gap_without_spin_orbit_coupling_eV": 2.48, "spin_orbit_coupling_included": false, "bare_ionisation_energy_eV": 8.53, "bare_electron_affinity_eV": 4.94}, "film": {"formula": "NbFeSb", "space_group": "F-43m", "lattice_lengths_A": [5.91, 5.91, 5.91], "face": "(110)", "cells_in_the_ending": 1, "outer_planes_before_relaxing": "NbFeSb, NbFeSb at 2.1 Å", "on_the_relaxed_bare_face": "each element's outermost atom lies at a depth of 0.0 Å for Sb, 0.3 Å for Nb and 0.3 Å for Fe", "note": "The lattice lengths are the unstrained crystal's, and the bare levels the strained film's.", "hse06_gap_eV": 1.26, "r2scan_rvv10_gap_without_spin_orbit_coupling_eV": 0.75, "spin_orbit_coupling_included": true, "bare_ionisation_energy_eV": 4.72, "bare_electron_affinity_eV": 3.47}, "fit": "3 cells of NbFeSb(110) on 4 of TiO₂(101), with [1-1-2] along [010], in 77.5 Å² and 243 atoms; the film is strained by +4.6% and +0.1% in the plane and −1.7% along its normal", "values": {"valence_offset_eV": 2.75, "conduction_offset_eV": 0.41, "work_of_separation_J_per_m2": 1.69, "shortest_distance_across_A": 1.92, "interface_dipole_eV": -1.06, "alignment": "staggered (type II), with the lower conduction edge in TiO₂ and the higher valence edge in NbFeSb"}, "standard_errors": {"valence_offset_eV": 0.2, "conduction_offset_eV": 0.2, "interface_dipole_eV": 0.2}, "definitions": {"valence_offset_eV": "The film's valence edge less the substrate's.", "conduction_offset_eV": "The film's conduction edge less the substrate's.", "work_of_separation_J_per_m2": "The energy to part the interface into two relaxed slabs, with the film still strained.", "shortest_distance_across_A": "The shortest distance between an atom of the substrate and one of the film.", "interface_dipole_eV": "How far joining raises the film's levels against the substrate's, from where a common vacuum level puts them.", "standard_errors": "Rough allowances for tied endings, a field in a slab, charge in r²SCAN's bands or a semimetal's gap on the k-mesh. They aren't statistical, and leave out the method's own error."}, "search": ["the learned potential PET-MAD, with D3's dispersion, relaxed 32 placings, and has a work of separation of 1.66 J/m² for this one", "TiO₂ ends, before relaxing and in one cell of its face, in O, TiO at 0.8 Å, TiO at 1.5 Å, O at 2.3 Å", "NbFeSb ends, before relaxing and in one cell of its face, in NbFeSb, NbFeSb at 2.1 Å"], "other_endings": [], "bonding": "shortest distance across 1.92 Å (Fe–O, the film's atom first); contacts within 1.17 times their covalent radii and 0.7 Å of both atoms' shortest: Fe–O 2.6 per nm² at 1.92–2.04 Å, Nb–O 6.4 per nm² at 1.95–2.61 Å, Sb–O 1.3 per nm² at 2.28 Å, Fe–Ti 2.6 per nm² at 2.44–2.52 Å, Sb–Ti 2.6 per nm² at 2.87–2.92 Å", "structure": {"cell_A": [[-7.571, 0.0, 0.0], [0.0, -10.242, 0.0], [0.0, 0.0, 56.0]], "symbols": "O Ti O O Ti O O Ti O O Ti O O Ti O O Ti O O Ti O O Ti O O Ti O O Ti O O Ti O O Ti O O Ti O O Ti O O Ti O O Ti O O Ti O O Ti O O Ti O O Ti O O Ti O O Ti O O Ti O O Ti O O Ti O O Ti O O Ti O O Ti O O Ti O O Ti O O Ti O O Ti O O Ti O O Ti O O Ti O O Ti O O Ti O O Ti O O Ti O O Ti O O Ti O O Ti O O Ti O O Ti O O Ti O O Ti O O Ti O O Ti O Nb Fe Sb Nb Fe Sb Nb Fe Sb Nb Fe Sb Nb Fe Sb Nb Fe Sb Nb Fe Sb Nb Fe Sb Nb Fe Sb Nb Fe Sb Nb Fe Sb Nb Fe Sb Nb Fe Sb Nb Fe Sb Nb Fe Sb Nb Fe Sb Nb Fe Sb Nb Fe Sb Nb Fe Sb Nb Fe Sb Nb Fe Sb Nb Fe Sb Nb Fe Sb Nb Fe Sb Nb Fe Sb Nb Fe Sb Nb Fe Sb Nb Fe Sb Nb Fe Sb Nb Fe Sb Nb Fe Sb Nb Fe Sb Nb Fe Sb", "substrate_atoms": 144, "positions_from_the_learned_potential_A": [[-5.68, -4.17, 6.78], [-5.68, -2.56, 7.64], [-3.79, -2.06, 7.42], [-5.68, -0.61, 8.19], [-3.79, -0.23, 8.2], [-5.68, -3.5, 9.15], [-3.79, -0.62, 10.24], [-5.67, -3.98, 11.04], [-3.79, -3.58, 11.17], [-5.68, -2.1, 11.72], [-3.79, -1.74, 11.87], [-5.68, -5.01, 12.6], [-3.79, -2.07, 13.77], [-3.79, -0.22, 14.51], [-3.79, -4.98, 14.65], [-5.68, -3.5, 15.24], [-3.79, -3.13, 15.39], [-3.79, -1.29, 16.12], [-3.79, -3.47, 17.29], [-3.79, -1.62, 18.02], [-5.68, -1.26, 18.17], [-5.68, -4.9, 18.76], [-3.79, -4.53, 18.9], [-3.79, -2.69, 19.64], [-3.79, -4.87, 20.81], [-3.79, -3.02, 21.54], [-5.67, -2.7, 21.73], [-3.79, -1.2, 22.32], [-5.68, -0.79, 22.37], [-3.76, -4.09, 23.13], [-5.9, -1.22, 24.32], [-3.79, -4.31, 24.88], [-5.67, -4.11, 25.24], [-3.8, -2.55, 25.64], [-5.7, -2.2, 25.85], [-5.54, -0.42, 26.69], [-1.9, -4.17, 6.78], [-1.9, -2.56, 7.64], [-0.0, -2.06, 7.42], [-1.9, -0.61, 8.19], [-0.01, -0.23, 8.2], [-1.89, -3.5, 9.15], [-0.0, -0.62, 10.24], [-1.89, -3.98, 11.04], [-7.57, -3.58, 11.17], [-1.89, -2.1, 11.72], [-0.0, -1.74, 11.87], [-1.89, -5.01, 12.6], [-0.0, -2.07, 13.77], [-0.0, -0.22, 14.51], [-0.0, -4.98, 14.65], [-1.89, -3.5, 15.24], [-0.0, -3.13, 15.39], [-0.0, -1.29, 16.12], [-0.0, -3.47, 17.29], [-0.0, -1.62, 18.02], [-1.89, -1.26, 18.17], [-1.89, -4.9, 18.76], [-0.0, -4.53, 18.9], [-0.0, -2.69, 19.64], [-0.0, -4.87, 20.81], [-0.0, -3.02, 21.54], [-1.9, -2.69, 21.72], [-7.56, -1.17, 22.17], [-1.87, -0.84, 22.42], [-0.01, -4.12, 23.21], [-1.72, -1.2, 24.31], [-7.57, -4.6, 25.08], [-1.91, -4.21, 25.3], [-7.54, -2.81, 26.37], [-1.95, -2.44, 26.26], [-2.04, -0.53, 26.71], [-3.79, -9.29, 6.78], [-3.79, -7.68, 7.64], [-1.89, -7.18, 7.42], [-3.79, -5.73, 8.19], [-1.9, -5.35, 8.2], [-3.79, -8.62, 9.15], [-1.89, -5.74, 10.24], [-3.78, -9.1, 11.04], [-1.89, -8.7, 11.17], [-3.79, -7.22, 11.72], [-1.89, -6.86, 11.87], [-3.79, -10.13, 12.6], [-1.89, -7.19, 13.77], [-1.89, -5.34, 14.51], [-1.89, -10.1, 14.65], [-3.79, -8.62, 15.24], [-1.89, -8.26, 15.39], [-1.89, -6.41, 16.12], [-1.89, -8.59, 17.29], [-1.89, -6.74, 18.02], [-3.79, -6.38, 18.17], [-3.79, -10.02, 18.76], [-1.89, -9.65, 18.9], [-1.89, -7.81, 19.64], [-1.89, -9.99, 20.81], [-1.89, -8.14, 21.54], [-3.78, -7.77, 21.7], [-1.9, -6.3, 22.32], [-3.79, -5.96, 22.33], [-1.89, -9.23, 23.15], [-3.82, -6.22, 24.38], [-1.84, -9.73, 24.99], [-3.77, -9.28, 25.08], [-1.9, -7.8, 25.89], [-3.71, -7.49, 25.67], [-3.96, -6.52, 27.25], [-0.0, -9.29, 6.78], [-0.0, -7.68, 7.64], [-5.68, -7.18, 7.42], [-0.0, -5.73, 8.19], [-5.69, -5.35, 8.2], [-0.0, -8.62, 9.15], [-5.68, -5.74, 10.24], [-7.57, -9.1, 11.04], [-5.68, -8.7, 11.17], [-0.0, -7.22, 11.72], [-5.68, -6.86, 11.87], [-0.0, -10.13, 12.6], [-5.68, -7.19, 13.77], [-5.68, -5.34, 14.51], [-5.68, -10.1, 14.65], [-0.0, -8.62, 15.24], [-5.68, -8.26, 15.39], [-5.68, -6.41, 16.12], [-5.68, -8.59, 17.29], [-5.68, -6.74, 18.02], [-0.0, -6.38, 18.17], [-0.0, -10.02, 18.76], [-5.68, -9.65, 18.9], [-5.68, -7.81, 19.64], [-5.68, -9.99, 20.81], [-5.68, -8.14, 21.54], [-7.57, -7.77, 21.71], [-5.67, -6.29, 22.3], [-0.0, -5.91, 22.41], [-5.67, -9.24, 23.15], [-7.55, -6.32, 24.4], [-5.72, -9.63, 25.11], [-0.01, -9.25, 25.22], [-5.67, -7.87, 26.02], [-0.01, -7.4, 26.09], [-7.41, -5.51, 26.84], [-5.07, -7.45, 48.93], [-0.02, -6.54, 48.86], [-0.03, -9.17, 49.22], [-1.25, -7.41, 47.06], [-1.32, -10.0, 47.01], [-6.28, -5.71, 46.94], [-5.04, -7.43, 44.9], [-0.02, -6.56, 44.9], [-7.56, -9.13, 44.97], [-1.25, -7.42, 42.88], [-1.27, -9.97, 42.88], [-3.76, -9.13, 42.88], [-5.04, -7.42, 40.82], [-0.01, -6.55, 40.82], [-7.54, -9.13, 40.82], [-1.25, -7.42, 38.77], [-1.27, -9.97, 38.77], [-6.28, -5.71, 38.77], [-5.04, -7.42, 36.71], [-0.01, -6.55, 36.71], [-7.54, -9.13, 36.71], [-1.25, -7.42, 34.66], [-1.27, -9.97, 34.66], [-6.28, -5.71, 34.66], [-5.06, -7.41, 32.6], [-0.0, -6.56, 32.6], [-7.54, -9.14, 32.6], [-1.23, -7.43, 30.56], [-1.3, -9.96, 30.55], [-6.31, -5.67, 30.48], [-5.16, -7.5, 28.5], [-7.56, -6.54, 28.46], [-0.04, -9.11, 28.5], [-0.02, -4.04, 48.93], [-2.54, -3.12, 48.86], [-2.56, -5.76, 49.22], [-3.77, -3.99, 47.06], [-3.85, -6.59, 47.01], [-1.23, -2.3, 46.94], [-7.57, -4.01, 44.9], [-2.54, -3.14, 44.9], [-2.51, -5.72, 44.97], [-3.78, -4.0, 42.88], [-3.79, -6.55, 42.88], [-6.28, -5.71, 42.88], [-7.56, -4.0, 40.82], [-2.53, -3.14, 40.82], [-2.49, -5.71, 40.82], [-3.78, -4.0, 38.77], [-3.79, -6.55, 38.77], [-1.23, -2.3, 38.77], [-7.56, -4.0, 36.71], [-2.53, -3.14, 36.71], [-2.49, -5.71, 36.71], [-3.78, -4.0, 34.66], [-3.79, -6.55, 34.66], [-1.23, -2.3, 34.66], [-7.55, -4.01, 32.61], [-2.53, -3.15, 32.63], [-2.49, -5.73, 32.61], [-3.78, -4.03, 30.65], [-3.83, -6.55, 30.56], [-1.18, -2.28, 30.59], [-0.05, -3.88, 28.29], [-2.35, -3.11, 28.58], [-2.42, -5.61, 28.67], [-2.55, -0.62, 48.93], [-5.07, -9.95, 48.86], [-5.08, -2.34, 49.22], [-6.3, -0.58, 47.06], [-6.37, -3.18, 47.01], [-3.75, -9.13, 46.94], [-2.52, -0.6, 44.9], [-5.06, -9.97, 44.9], [-5.03, -2.3, 44.97], [-6.3, -0.59, 42.88], [-6.32, -3.14, 42.88], [-1.23, -2.3, 42.88], [-2.51, -0.59, 40.82], [-5.06, -9.97, 40.82], [-5.02, -2.3, 40.82], [-6.3, -0.59, 38.77], [-6.32, -3.14, 38.77], [-3.76, -9.13, 38.77], [-2.51, -0.59, 36.71], [-5.06, -9.97, 36.71], [-5.02, -2.3, 36.71], [-6.3, -0.59, 34.66], [-6.32, -3.14, 34.66], [-3.76, -9.13, 34.66], [-2.52, -0.58, 32.6], [-5.06, -9.96, 32.6], [-5.03, -2.28, 32.61], [-6.27, -0.57, 30.51], [-6.33, -3.14, 30.58], [-3.77, -9.1, 30.54], [-2.62, -0.66, 28.55], [-5.07, -10.03, 28.49], [-4.92, -2.48, 28.58]], "relaxed_positions_A": [[-5.68, -4.17, 6.78], [-5.68, -2.56, 7.64], [-3.79, -2.06, 7.42], [-5.68, -0.61, 8.19], [-3.79, -0.23, 8.2], [-5.68, -3.5, 9.15], [-3.79, -0.62, 10.24], [-5.67, -3.98, 11.04], [-3.79, -3.58, 11.17], [-5.68, -2.1, 11.72], [-3.79, -1.74, 11.87], [-5.68, -5.01, 12.6], [-3.79, -2.07, 13.77], [-3.79, -0.22, 14.51], [-3.79, -4.98, 14.65], [-5.68, -3.5, 15.24], [-3.79, -3.13, 15.39], [-3.79, -1.29, 16.12], [-3.79, -3.47, 17.29], [-3.79, -1.62, 18.02], [-5.68, -1.26, 18.17], [-5.68, -4.9, 18.76], [-3.79, -4.53, 18.9], [-3.79, -2.69, 19.64], [-3.79, -4.87, 20.81], [-3.79, -3.02, 21.54], [-5.67, -2.68, 21.7], [-3.79, -1.21, 22.33], [-5.68, -0.8, 22.38], [-3.76, -4.08, 23.14], [-5.88, -1.21, 24.3], [-3.76, -4.3, 24.91], [-5.66, -4.1, 25.26], [-3.79, -2.55, 25.66], [-5.7, -2.2, 25.85], [-5.53, -0.42, 26.65], [-1.9, -4.17, 6.78], [-1.9, -2.56, 7.64], [-0.0, -2.06, 7.42], [-1.9, -0.61, 8.19], [-0.01, -0.23, 8.2], [-1.89, -3.5, 9.15], [-0.0, -0.62, 10.24], [-1.89, -3.98, 11.04], [-7.57, -3.58, 11.17], [-1.89, -2.1, 11.72], [0.0, -1.74, 11.87], [-1.89, -5.01, 12.6], [0.0, -2.07, 13.77], [0.0, -0.22, 14.51], [0.0, -4.98, 14.65], [-1.89, -3.5, 15.24], [0.0, -3.13, 15.39], [0.0, -1.29, 16.12], [0.0, -3.47, 17.29], [0.0, -1.62, 18.02], [-1.89, -1.26, 18.17], [-1.89, -4.9, 18.76], [0.0, -4.53, 18.9], [0.0, -2.69, 19.64], [0.0, -4.87, 20.81], [0.0, -3.02, 21.54], [-1.9, -2.68, 21.7], [-7.56, -1.17, 22.18], [-1.88, -0.83, 22.43], [0.01, -4.11, 23.2], [-1.72, -1.2, 24.31], [-7.54, -4.62, 25.11], [-1.9, -4.18, 25.3], [-7.53, -2.77, 26.36], [-1.92, -2.39, 26.24], [-2.03, -0.48, 26.69], [-3.79, -9.29, 6.78], [-3.79, -7.68, 7.64], [-1.89, -7.18, 7.42], [-3.79, -5.73, 8.19], [-1.9, -5.35, 8.2], [-3.79, -8.62, 9.15], [-1.89, -5.74, 10.24], [-3.78, -9.1, 11.04], [-1.89, -8.7, 11.17], [-3.79, -7.22, 11.72], [-1.89, -6.86, 11.87], [-3.79, -10.13, 12.6], [-1.89, -7.19, 13.77], [-1.89, -5.34, 14.51], [-1.89, -10.1, 14.65], [-3.79, -8.62, 15.24], [-1.89, -8.26, 15.39], [-1.89, -6.41, 16.12], [-1.89, -8.59, 17.29], [-1.89, -6.74, 18.02], [-3.79, -6.38, 18.17], [-3.79, -10.02, 18.76], [-1.89, -9.65, 18.9], [-1.89, -7.81, 19.64], [-1.89, -9.99, 20.81], [-1.89, -8.14, 21.54], [-3.79, -7.76, 21.69], [-1.9, -6.3, 22.32], [-3.79, -5.96, 22.36], [-1.89, -9.22, 23.14], [-3.81, -6.21, 24.38], [-1.83, -9.72, 25.0], [-3.78, -9.27, 25.07], [-1.9, -7.78, 25.88], [-3.7, -7.49, 25.68], [-3.93, -6.48, 27.24], [-0.0, -9.29, 6.78], [-0.0, -7.68, 7.64], [-5.68, -7.18, 7.42], [-0.0, -5.73, 8.19], [-5.69, -5.35, 8.2], [-0.0, -8.62, 9.15], [-5.68, -5.74, 10.24], [-7.57, -9.1, 11.04], [-5.68, -8.7, 11.17], [0.0, -7.22, 11.72], [-5.68, -6.86, 11.87], [0.0, -10.13, 12.6], [-5.68, -7.19, 13.77], [-5.68, -5.34, 14.51], [-5.68, -10.1, 14.65], [0.0, -8.62, 15.24], [-5.68, -8.26, 15.39], [-5.68, -6.41, 16.12], [-5.68, -8.59, 17.29], [-5.68, -6.74, 18.02], [0.0, -6.38, 18.17], [0.0, -10.02, 18.76], [-5.68, -9.65, 18.9], [-5.68, -7.81, 19.64], [-5.68, -9.99, 20.81], [-5.68, -8.14, 21.54], [-7.57, -7.76, 21.69], [-5.67, -6.3, 22.3], [-0.0, -5.91, 22.44], [-5.68, -9.24, 23.14], [-7.55, -6.33, 24.4], [-5.71, -9.61, 25.1], [-0.02, -9.26, 25.23], [-5.67, -7.84, 26.0], [-0.0, -7.4, 26.13], [-7.44, -5.48, 26.84], [-5.09, -7.43, 48.95], [-0.04, -6.51, 48.88], [-0.06, -9.15, 49.23], [-1.27, -7.38, 47.08], [-1.35, -9.98, 47.03], [-6.3, -5.69, 46.95], [-5.07, -7.4, 44.92], [-0.04, -6.53, 44.92], [-7.58, -9.11, 44.98], [-1.28, -7.39, 42.9], [-1.29, -9.94, 42.9], [-3.78, -9.1, 42.89], [-5.06, -7.39, 40.84], [-0.03, -6.53, 40.84], [-7.56, -9.1, 40.84], [-1.28, -7.39, 38.78], [-1.29, -9.94, 38.78], [-6.3, -5.69, 38.78], [-5.06, -7.39, 36.73], [-0.03, -6.53, 36.73], [-7.56, -9.1, 36.73], [-1.28, -7.39, 34.67], [-1.29, -9.94, 34.67], [-6.3, -5.69, 34.67], [-5.07, -7.38, 32.61], [-0.03, -6.54, 32.61], [-7.56, -9.11, 32.62], [-1.26, -7.4, 30.58], [-1.31, -9.93, 30.58], [-6.34, -5.65, 30.51], [-5.13, -7.44, 28.51], [-7.58, -6.48, 28.47], [-0.02, -9.07, 28.53], [-0.05, -4.01, 48.95], [-2.57, -3.1, 48.88], [-2.58, -5.73, 49.23], [-3.8, -3.97, 47.08], [-3.87, -6.57, 47.03], [-1.25, -2.28, 46.95], [-7.59, -3.99, 44.92], [-2.56, -3.12, 44.92], [-2.53, -5.69, 44.98], [-3.8, -3.98, 42.9], [-3.82, -6.53, 42.9], [-6.3, -5.69, 42.89], [-7.58, -3.98, 40.84], [-2.56, -3.12, 40.84], [-2.52, -5.69, 40.84], [-3.8, -3.98, 38.78], [-3.82, -6.53, 38.78], [-1.26, -2.27, 38.78], [-7.58, -3.98, 36.73], [-2.56, -3.12, 36.73], [-2.52, -5.69, 36.73], [-3.8, -3.98, 34.67], [-3.82, -6.53, 34.67], [-1.26, -2.27, 34.67], [-7.57, -3.98, 32.62], [-2.56, -3.12, 32.63], [-2.5, -5.7, 32.64], [-3.8, -4.01, 30.66], [-3.84, -6.52, 30.57], [-1.2, -2.26, 30.6], [-0.03, -3.83, 28.28], [-2.35, -3.07, 28.55], [-2.42, -5.56, 28.68], [-2.57, -0.6, 48.95], [-5.09, -9.93, 48.88], [-5.1, -2.32, 49.23], [-6.32, -0.56, 47.08], [-6.39, -3.15, 47.03], [-3.77, -9.11, 46.95], [-2.54, -0.58, 44.92], [-5.09, -9.95, 44.92], [-5.06, -2.28, 44.98], [-6.32, -0.56, 42.9], [-6.34, -3.12, 42.9], [-1.26, -2.27, 42.89], [-2.54, -0.56, 40.84], [-5.08, -9.94, 40.84], [-5.04, -2.27, 40.84], [-6.32, -0.56, 38.78], [-6.34, -3.12, 38.78], [-3.78, -9.1, 38.78], [-2.54, -0.56, 36.73], [-5.08, -9.94, 36.73], [-5.04, -2.27, 36.73], [-6.32, -0.56, 34.67], [-6.34, -3.12, 34.67], [-3.78, -9.1, 34.67], [-2.54, -0.56, 32.61], [-5.08, -9.93, 32.61], [-5.05, -2.25, 32.63], [-6.28, -0.54, 30.53], [-6.34, -3.1, 30.58], [-3.78, -9.08, 30.56], [-2.6, -0.61, 28.55], [-5.04, -9.99, 28.5], [-4.92, -2.42, 28.61]], "largest_force_eV_per_A": 0.047}, "notes_on_the_results": {"warnings": ["The slab of TiO₂ carries a field, by which its levels are put 0.19 eV lower at the interface than in its middle. The values are less sure for that.", "Alone, the slab of NbFeSb has states deep in its gap, as a face that isn't fully reconstructed does. Its bare levels, the dipole and the work may therefore be far from a real surface's, and so may the line-up where the crystals hardly bond.", "In r²SCAN's narrower gaps the two crystals' bands overlap, so charge that passes between them may make the offsets too small.", "The crystals have begun to react or mix, and the values include that. These atoms have lost at least half of their shortest bonds to their own crystal, and are bonded to the other: 1 O of TiO₂ (from Ti to Nb)."]}, "run_times": ["structure search with the learned potential PET-MAD and D3 (243 atoms): 523 s on 16 vCPUs (AMD EPYC).", "r²SCAN+rVV10 potentials and edges of a bulk crystal in our DFT code, 2 runs (3 to 6 atoms): 3 to 7 s each on 16 vCPUs (AMD EPYC, Intel Xeon).", "HSE06 band edges of a bulk crystal in our DFT code, 2 runs (3 to 6 atoms): 8 to 11 s each on 16 vCPUs (AMD EPYC).", "r²SCAN+rVV10 relaxation of a slab in our DFT code, 3 runs (99 to 243 atoms): 100 to 1,455 s each on 16 vCPUs (Intel Xeon).", "r²SCAN+rVV10 single point of a slab in our DFT code, 3 runs (99 to 243 atoms): 134 to 783 s each on 16 vCPUs (Intel Xeon)."]}